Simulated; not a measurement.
{"property": "nucleation of a metal on a surface: a small cluster, flat against heaped", "metal": "Mn", "atoms": 5, "substrate": "bare MgO(100)", "series": ["Mn clusters on bare MgO(100), by the number of atoms", "Clusters of 5 atoms on bare MgO(100), by the metal", "Clusters of 5 Mn atoms, by the substrate"], "slab": "The slab was cut from the bulk crystal, with 3 planes, of which the lowest is held. Its back is bare and relaxed. Its cell has 96 atoms.", "method": "Plane-wave PAW DFT, with a dipole correction, a 2×2 k-mesh shifted off Γ and 0.03 eV of Gaussian smearing, from which the energies are extrapolated to none. r²SCAN+rVV10 (cutoff 570 eV) chose the structures. PBEsol (510 eV) and rev-vdW-DF2 (510 eV) relaxed those again wherever they give a value, with no wider search. All are on r²SCAN+rVV10's lattice. In the DFT code each final energy had a search for lower electronic states with collinear spins, which doesn't try every magnetic order. There is no spin–orbit, zero-point or thermal term, and no vibrations were calculated. The free atom is in each method's lowest state, which needn't be the real atom's.", "search": "The learned potentials PET-MAD-S v1.6.0 and PET-OMat-S v1.0.0 (with D3) and a third one relaxed 470 random, grown and altered starts, and any that split or came within 4.3 Å of its periodic image was dropped. r²SCAN+rVV10 at 450 eV on a 1×1 k-mesh shifted off Γ began to relax 22 of their low structures, and went on with 8, of which 3 had the full settings. A potential also chose some of the relaxations' steps, but every structure here ends on DFT's own forces (at most 0.06 eV/Å, or 0.08 in the other relaxed methods).", "definitions": "A cluster is heaped if an atom sits on top of others, or stands over 1.2 Å above one and clearly further from the slab, so an upright one counts. Any other is called flat, and can be tilted, puckered or even three-dimensional. Either may be a saddle. One under which a bond of the slab has parted counts apart, as reacted. Reactions, alloying and defects weren't searched for. But for their difference, the energies are of the lower of flat and heaped, and a positive binding is a gain.", "known_errors": "This method missed our own marks against measurements. In r²SCAN+rVV10, dimers' binding on metals had a median error of 47% (0.09 eV; always guessing the measured median gives 34%), too strong in 6 of 14, with the right sign in 10 of 11 changes over 0.1 eV. Lone atoms' binding, nearly all on metals, had a median error of 26% (0.53 eV; always guessing the measured median gives 15%), too strong in 21 of 26, with the right sign in 48 of 62 changes over 0.1 eV. Whether the flat cluster of six is the lower gave the observed wetting in 50 of 59 pairs, and wrongly said 'wets' in 9 and 'does not wet' in 0, while guessing that metals alone are wetted gets 50. No nitride, silica or passivated face was among these. A search of twice the effort from another seed, on 25 random pairs of this sort, ended over 0.1 eV lower for 8 of 129 structures and as much higher for 1 (by at most 1.2 eV, or 11% of that one's binding against free atoms). It found 6 forms that the first hadn't, and missed 3. With a denser mesh (and a metal one layer thicker) or a wider sheet, the binding per atom of 12 clusters of four against free atoms moved by at most 0.09 eV (2%). Heaped less flat moved by at most 0.11 eV (10% of its mean size), but for one case whose new search missed the lowest heap, by 2.0 eV.", "doubts": ["Some of these results are doubtful; see the notes after them."], "energies_eV": {"heaped less flat, for the whole cluster (positive if flat is lower)": {"r²SCAN+rVV10": -0.86}, "binding per atom, against lone adatoms": {"r²SCAN+rVV10": 0.87, "PBEsol": 1.22, "rev-vdW-DF2": 1.0}, "binding of the last atom, against a lone adatom": {"r²SCAN+rVV10": 1.48, "PBEsol": 1.91, "rev-vdW-DF2": 1.59}, "binding per atom, against free atoms": {"r²SCAN+rVV10": 1.85, "PBEsol": 2.28, "rev-vdW-DF2": 1.87}, "binding against two clusters, of 3 and 2 atoms": {"r²SCAN+rVV10": 2.13, "PBEsol": 3.11, "rev-vdW-DF2": 2.68}}, "agreement_on_the_sign": {"binding per atom, against lone adatoms": "all 3 methods agree"}, "changes_of_form": ["In PBEsol the flat cluster became heaped.", "In rev-vdW-DF2 the flat cluster became heaped."], "structures_in_r²SCAN+rVV10": {"surface_cell_ang": [[11.87, 0.0], [0.0, 11.87]], "flat": {"shape": "planar", "raised_atoms": 0, "distances_between_neighbours_ang": [2.59, 2.64, 2.64, 2.65, 2.67], "each_atom's_nearest_in_the_slab_ang": ["O 2.15", "O 2.09", "O 2.17", "O 2.17", "O 2.16"], "heights_over_the_clean_slab's_highest_atom_but_H_ang": [2.25, 2.04, 2.17, 2.19, 2.18], "largest_move_of_a_slab_atom_but_H_ang": 0.15, "bader_charge_e": -0.05, "atoms'_Hirshfeld_moments_muB": [4.8, -4.4, 4.7, 4.7, -4.8], "moment_of_the_cell_muB": 5.0, "highest_filled_and_lowest_empty_level_on_the_mesh_from_the_vacuum_eV": [-3.77, -3.16], "binding_within_the_cluster_lifted_off_and_frozen_eV": 4.07, "binding_of_that_frozen_cluster_to_the_slab_eV": 4.32, "distance_to_its_periodic_image_ang": 6.6, "atoms_from_its_middle_ang": ["Mn -3.14 -1.06 0.08", "Mn -0.51 -1.00 -0.13", "Mn -0.57 1.59 0.01", "Mn 2.15 -1.08 0.02", "Mn 2.08 1.56 0.01"], "nearest_slab_atoms_ang": ["O -0.63 -1.19 -2.20", "O -3.61 -1.16 -2.02", "O 2.35 1.81 -2.12", "O 2.36 -1.21 -2.13", "O -0.66 1.83 -2.15", "Mg 0.86 0.30 -2.23", "Mg -2.16 0.38 -2.19", "Mg -2.09 -2.75 -2.15", "Mg 0.86 -2.75 -2.16", "Mg 0.85 3.36 -2.11", "Mg 3.89 0.31 -2.11", "Mg -2.16 3.33 -2.20", "Mg 3.86 -2.70 -2.19", "Mg -5.11 0.35 -2.20", "Mg 3.85 3.32 -2.19", "Mg -5.10 -2.69 -2.17"]}, "heaped": {"shape": "three-dimensional", "raised_atoms": 1, "distances_between_neighbours_ang": [2.61, 2.61, 2.62, 2.62, 2.77, 2.77, 2.77, 2.77], "each_atom's_nearest_in_the_slab_ang": ["Mg 3.85", "O 2.05", "O 2.05", "O 2.05", "O 2.05"], "heights_over_the_clean_slab's_highest_atom_but_H_ang": [3.82, 2.09, 2.09, 2.09, 2.09], "largest_move_of_a_slab_atom_but_H_ang": 0.12, "bader_charge_e": -0.06, "atoms'_Hirshfeld_moments_muB": [-4.2, 4.6, 4.6, 4.6, 4.6], "moment_of_the_cell_muB": 15.0, "highest_filled_and_lowest_empty_level_on_the_mesh_from_the_vacuum_eV": [-3.59, -3.25], "binding_within_the_cluster_lifted_off_and_frozen_eV": 5.46, "binding_of_that_frozen_cluster_to_the_slab_eV": 3.79, "distance_to_its_periodic_image_ang": 9.1, "atoms_from_its_middle_ang": ["Mn 0.00 0.00 1.39", "Mn -1.38 -1.38 -0.35", "Mn -1.39 1.39 -0.35", "Mn 1.39 -1.39 -0.35", "Mn 1.38 1.38 -0.35"], "nearest_slab_atoms_ang": ["O -1.51 -1.51 -2.39", "O 1.51 1.51 -2.39", "O 1.52 -1.52 -2.39", "O -1.52 1.52 -2.39", "Mg 0.00 0.00 -2.47", "Mg 3.08 0.00 -2.43", "Mg -3.08 0.00 -2.43", "Mg 0.00 3.08 -2.44", "Mg 0.00 -3.08 -2.44", "Mg -3.02 -3.02 -2.46", "Mg 3.02 3.02 -2.46", "Mg 3.02 -3.02 -2.46", "Mg -3.02 3.02 -2.46"]}}, "lone_adatom": {"binding_against_the_free_atom_eV": {"r²SCAN+rVV10": 0.98, "PBEsol": 1.05, "rev-vdW-DF2": 0.86}, "in_r²SCAN+rVV10": {"each_atom's_nearest_in_the_slab_ang": ["O 2.03"], "heights_over_the_clean_slab's_highest_atom_but_H_ang": [2.2], "largest_move_of_a_slab_atom_but_H_ang": 0.17, "bader_charge_e": 0.01, "atoms'_Hirshfeld_moments_muB": [4.9], "moment_of_the_cell_muB": 5.0, "highest_filled_and_lowest_empty_level_on_the_mesh_from_the_vacuum_eV": [-3.88, -2.17]}}, "free_atom's_unpaired_electrons": {"r²SCAN+rVV10": 5.0, "PBEsol": 5.0, "rev-vdW-DF2": 5.0, "HSE06+D3(BJ)": 5.0}, "clean_slab_in_r²SCAN+rVV10": {"band_edges_from_the_vacuum_on_a_2x2_mesh_through_Gamma_eV": [-5.46, -1.36]}, "other_runs": "Those of the lone adatom, the clean slab and the other references are in this pair's record of two atoms, and each smaller cluster's in its own.", "notes_on_the_results": {"doubts": ["The program questioned the state or energy of the heaped cluster of 4 in HSE06+D3(BJ) (dispersion_reference_change)."]}, "run_times": ["relaxations with a learned potential, and not DFT, 5 runs (101 atoms): 1 to 18 s each on one shared H100.", "search for a cluster's structures on the learned potential PET-MAD-S v1.6.0 (101 atoms): 697 s on 8 vCPUs (AMD EPYC).", "search for a cluster's structures on the learned potential PET-OMat-S v1.0.0 (101 atoms): 632 s on 8 vCPUs (Intel Xeon).", "r²SCAN+rVV10 points of a first look at a cluster, in the DFT code, 8 runs (101 atoms): 206 to 449 s each on 8 vCPUs (AMD EPYC, AMD EPYC 9755).", "r²SCAN+rVV10 points of a first look at a cluster (first steps chosen on PET-MAD-S v1.6.0, corrected to them), in the DFT code, 7 runs (101 atoms): 216 to 881 s each on 8 vCPUs (AMD EPYC, AMD EPYC 9755, Intel Xeon).", "r²SCAN+rVV10 points of a first look at a cluster (first steps chosen on PET-OMat-S v1.0.0, corrected to them), in the DFT code, 7 runs (101 atoms): 252 to 777 s each on 8 vCPUs (AMD EPYC, Intel Xeon).", "r²SCAN+rVV10 points that relax a cluster (first steps chosen on PET-OMat-S v1.0.0, corrected to them), in the DFT code, 3 runs (101 atoms): 231 to 1,298 s each on 8 vCPUs (Intel Xeon).", "r²SCAN+rVV10 points that relax a cluster, in the DFT code, 3 runs (101 atoms): 250 to 676 s each on 8 vCPUs (AMD EPYC, Intel Xeon).", "r²SCAN+rVV10 points that relax a cluster (first steps chosen on PET-MAD-S v1.6.0, corrected to them), in the DFT code, 2 runs (101 atoms): 1,171 to 3,212 s each on 8 vCPUs (Intel Xeon).", "r²SCAN+rVV10 points that relax a cluster, with the search for lower states (first steps chosen on PET-OMat-S v1.0.0, corrected to them), in the DFT code (101 atoms): 1,294 s on 16 vCPUs (AMD EPYC).", "r²SCAN+rVV10 points that relax a cluster, with the search for lower states, in the DFT code, 2 runs (101 atoms): 1,890 to 3,740 s each on 16 vCPUs (Intel Xeon).", "PBEsol points that relax a cluster, with the search for lower states (first steps chosen on PET-OMat-S v1.0.0, corrected to them), in the DFT code (101 atoms): 1,381 s on 16 vCPUs (Intel Xeon).", "rev-vdW-DF2 points that relax a cluster, with the search for lower states (first steps chosen on PET-OMat-S v1.0.0, corrected to them), in the DFT code (101 atoms): 2,182 s on 16 vCPUs (Intel Xeon).", "r²SCAN+rVV10 single points of a cluster lifted off its slab, with the search for lower states, in the DFT code, 2 runs (5 atoms): 934 to 2,035 s each on 8 vCPUs (AMD EPYC 9755, Intel Xeon).", "PBEsol points that relax a cluster, with the search for lower states, in the DFT code (101 atoms): 703 s on 16 vCPUs (AMD EPYC).", "rev-vdW-DF2 points that relax a cluster, with the search for lower states, in the DFT code (101 atoms): 1,644 s on 16 vCPUs (Intel Xeon)."]}